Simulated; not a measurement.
{"material": "Cc Cu₂SiSe₃(010) on Fm-3m KCl(110)", "family": "junctions of semiconductors and insulators", "design": {"substrate": "KCl", "film": "Cu2SiSe3", "fit": 1}, "method": "One abrupt interface between two stoichiometric slabs in vacuum, at 0 K, with the film strained to the substrate. Indices are on the axes of each space group's standard setting. Each crystal was relaxed beforehand in r²SCAN+rVV10 in VASP. The learned potential PET-MAD ranked its faces and endings, and with D3 chose the arrangement, and but for magnetic metals and some other magnets set the film's thinning and inner displacements and each slab's far face, which DFT holds as they are. r²SCAN+rVV10 in our DFT code (PAW, 480 eV, dipole correction) relaxed up to 6 Å on each side of the interface, and the same atoms of each slab alone, for up to three pairs of endings. The values are those of the pair with the highest work of separation less the cost of its two cuts, which is the potential's less what the bare slabs gain in DFT. Band edges are those of the unstrained bulk crystals in HSE06, plus any spin–orbit shift from r²SCAN in VASP, lined up by the atoms' potentials in each slab's middle, and followed to the interface along any field there.", "check_against_measurements": {"summary": "The valence offsets were compared with published measurements on 103 pairs, whatever face was measured, and the conduction offsets on 40, many of them derived from measured gaps. They were 0.91 and 0.93 eV off (root mean square). Half of the valence offsets were within 0.38 eV, but 19 missed by over 1 eV, and the worst by 3.9 eV. Sorted afterwards, those with a face that is said to be made neutral by a partly filled plane, or with a warning of a field, did no better than predicting no change, and those with a gap of over 6 eV were about 1.2 eV off. The work and the dipole are unchecked. About a fifth of the library was added after this comparison: most of its magnets, ordered alloys and semimetals, every crystal of over 24 atoms, and those with Pr, Nd or a noble gas.", "properties": {"valence offset": {"bar": "missed, with a mean error in a change of 0.92 eV, against a bar of 0.35 and 1.76 for predicting no change", "least_change_taken_as_resolved": "0.95 eV"}, "conduction offset": {"bar": "missed, with a mean error in a change of 0.70 eV, against a bar of 0.35 and 1.42 for predicting no change", "least_change_taken_as_resolved": "0.95 eV"}}}, "known_limit": "Our DFT code often warns that a k-mesh, which is shifted off Γ, lacks the crystal's symmetry. For 107 bulk crystals with that warning, the HSE06 gaps were within 0.1 eV of VASP's. Its effect on the slabs is untested.", "warnings": ["Nothing tests whether the two crystals would react, or whether this interface could be grown. Other faces, endings or oxygen contents can give very different values."], "caution": "Some of these results are doubtful; see the notes after them.", "substrate": {"formula": "KCl", "space_group": "Fm-3m", "lattice_lengths_A": [6.24, 6.24, 6.24], "face": "(110)", "cells_in_the_ending": 1, "outer_planes_before_relaxing": "KCl, KCl at 2.2 Å", "hse06_gap_eV": 6.59, "r2scan_rvv10_gap_without_spin_orbit_coupling_eV": 5.81, "spin_orbit_coupling_included": false, "bare_ionisation_energy_eV": 7.15, "bare_electron_affinity_eV": 0.56}, "film": {"formula": "Cu2SiSe3", "space_group": "Cc", "lattice_lengths_A": [6.653, 11.686, 6.659], "face": "(010)", "cells_in_the_ending": 1, "outer_planes_before_relaxing": "CuSiSe₂, Cu₂Se₂ at 2.0 Å", "note": "The lattice lengths are the unstrained crystal's, and the bare levels the strained film's.", "hse06_gap_eV": 1.41, "r2scan_rvv10_gap_without_spin_orbit_coupling_eV": 0.71, "spin_orbit_coupling_included": true, "bare_ionisation_energy_eV": 5.53, "bare_electron_affinity_eV": 4.12}, "fit": "2 cells of Cu₂SiSe₃(010) on 3 of KCl(110), with [101] along [1-1-2], in 82.6 Å² and 150 atoms; the film is strained by +0.1% and −1.8% in the plane and +0.5% along its normal", "values": {"valence_offset_eV": 3.0, "conduction_offset_eV": -2.18, "work_of_separation_J_per_m2": 0.34, "shortest_distance_across_A": 2.14, "interface_dipole_eV": 1.38, "alignment": "straddling (type I), with the lower conduction edge in Cu₂SiSe₃ and the higher valence edge in Cu₂SiSe₃"}, "standard_errors": {}, "definitions": {"valence_offset_eV": "The film's valence edge less the substrate's.", "conduction_offset_eV": "The film's conduction edge less the substrate's.", "work_of_separation_J_per_m2": "The energy to part the interface into two relaxed slabs, with the film still strained.", "shortest_distance_across_A": "The shortest distance between an atom of the substrate and one of the film.", "interface_dipole_eV": "How far joining raises the film's levels against the substrate's, from where a common vacuum level puts them."}, "search": ["the learned potential PET-MAD, with D3's dispersion, relaxed 32 placings, and has a work of separation of 0.36 J/m² for this one", "KCl ends, before relaxing and in one cell of its face, in KCl, KCl at 2.2 Å", "Cu₂SiSe₃ ends, before relaxing and in one cell of its face, in CuSiSe₂, Cu₂Se₂ at 2.0 Å"], "other_endings": [], "bonding": "shortest distance across 2.14 Å (Si–Cl, the film's atom first); contacts within 1.17 times their covalent radii and 0.7 Å of both atoms' shortest: Si–Cl 1.2 per nm² at 2.14 Å, Se–K 6.1 per nm² at 3.22–3.67 Å, Cu–K 2.4 per nm² at 3.67–3.75 Å", "structure": {"cell_A": [[4.413, 6.24, 0.0], [-8.825, 6.24, 0.0], [0.0, 0.0, 56.0]], "symbols": "K Cl K Cl K Cl K Cl K Cl K Cl K Cl K Cl K Cl K Cl K Cl K Cl K Cl K Cl K Cl K Cl K Cl K Cl K Cl K Cl K Cl K Cl K Cl K Cl K Cl K Cl K Cl Se Se Si Cu Se Cu Cu Se Cu Si Se Se Se Se Si Cu Se Cu Cu Se Cu Si Se Se Se Se Si Cu Se Cu Cu Se Cu Si Se Se Se Se Si Cu Se Cu Cu Se Cu Si Se Se Se Se Si Cu Se Cu Cu Se Cu Si Se Se Se Se Si Cu Se Cu Cu Se Cu Si Se Se Se Se Si Cu Se Cu Cu Se Cu Si Se Se Se Se Si Cu Se Cu Cu Se Cu Si Se Se", "substrate_atoms": 54, "positions_from_the_learned_potential_A": [[-4.42, 6.24, 6.87], [-4.4, 9.36, 6.81], [-2.2, 9.36, 8.94], [-2.21, 6.24, 8.95], [-4.41, 6.24, 11.19], [-4.41, 9.36, 11.19], [-2.21, 9.36, 13.39], [-2.21, 6.24, 13.39], [-4.41, 6.24, 15.6], [-4.41, 9.36, 15.6], [-2.21, 9.36, 17.8], [-2.21, 6.24, 17.8], [-4.44, 6.21, 20.05], [-4.44, 9.36, 20.02], [-2.23, 9.34, 22.11], [-2.34, 6.27, 22.28], [-4.54, 5.72, 24.83], [-2.97, 8.22, 25.69], [4.41, 6.24, 6.87], [0.01, 3.12, 6.81], [-6.61, 9.36, 8.94], [-6.62, 6.24, 8.95], [-0.0, 0.0, 11.19], [-0.0, 3.12, 11.19], [2.21, 3.12, 13.39], [-6.62, 6.24, 13.39], [0.0, 0.0, 15.6], [-0.0, 3.12, 15.6], [2.21, 3.12, 17.8], [-6.62, 6.24, 17.8], [-8.8, 6.25, 20.02], [0.05, 3.13, 19.94], [2.17, 3.11, 22.15], [-6.64, 6.23, 22.42], [-0.02, 0.47, 24.57], [0.05, 3.33, 24.17], [-0.0, 6.24, 6.87], [-4.4, 3.12, 6.81], [-2.2, 3.12, 8.94], [2.2, 6.24, 8.95], [0.0, 6.24, 11.19], [-4.41, 3.12, 11.19], [-2.21, 3.12, 13.39], [2.21, 6.24, 13.39], [-0.0, 6.24, 15.6], [-4.41, 3.12, 15.6], [-2.21, 3.12, 17.8], [2.21, 6.24, 17.8], [-0.01, 6.26, 20.07], [-0.02, 9.36, 19.94], [-2.13, 3.16, 22.08], [2.33, 6.21, 22.3], [-0.03, 6.31, 24.36], [0.03, 9.23, 23.92], [-2.96, 7.97, 49.19], [-5.19, 5.01, 49.02], [-3.33, 5.97, 48.3], [-1.19, 9.11, 48.13], [-1.9, 4.85, 47.0], [-3.88, 8.63, 47.07], [0.4, 5.58, 46.91], [-6.24, 8.0, 46.77], [-2.84, 5.68, 44.97], [-0.76, 8.66, 44.95], [-2.93, 8.06, 44.93], [-5.13, 4.8, 44.87], [-6.22, 7.92, 43.02], [-1.84, 4.92, 42.95], [0.31, 5.54, 42.95], [-3.96, 8.79, 42.92], [-5.17, 4.9, 41.11], [-0.71, 8.77, 41.07], [-2.92, 5.65, 40.95], [-2.97, 8.02, 40.91], [0.45, 5.67, 39.09], [-4.1, 8.66, 39.07], [-6.25, 8.04, 39.07], [-1.81, 4.8, 38.99], [-2.91, 7.92, 37.15], [-5.15, 4.92, 37.08], [-3.0, 5.54, 37.07], [-0.65, 8.79, 37.05], [-1.86, 4.9, 35.23], [-4.02, 8.77, 35.19], [0.39, 5.65, 35.07], [-6.27, 8.02, 35.04], [-2.86, 5.67, 33.22], [-0.79, 8.66, 33.2], [-2.94, 8.04, 33.19], [-5.12, 4.8, 33.12], [-6.23, 7.93, 31.25], [-1.83, 4.92, 31.23], [0.34, 5.53, 31.19], [-3.95, 8.8, 31.16], [-5.18, 4.78, 29.4], [-0.83, 8.57, 29.29], [-2.81, 5.35, 29.05], [-3.08, 7.85, 29.19], [-0.06, 6.18, 28.06], [-4.11, 8.81, 27.39], [-6.24, 8.08, 27.06], [-1.76, 4.96, 26.94], [-0.76, 1.73, 49.19], [1.43, 5.01, 49.02], [3.29, 5.97, 48.3], [1.01, 2.86, 48.13], [-4.11, 11.09, 47.0], [-1.67, 2.39, 47.07], [-6.22, 5.58, 46.91], [0.38, 8.0, 46.77], [3.78, 5.68, 44.97], [1.45, 2.42, 44.95], [-0.72, 1.82, 44.93], [1.49, 4.8, 44.87], [0.39, 7.92, 43.02], [-4.04, 11.16, 42.95], [-6.3, 5.54, 42.95], [-1.76, 2.55, 42.92], [1.45, 4.9, 41.11], [1.49, 2.53, 41.07], [3.7, 5.65, 40.95], [-0.76, 1.78, 40.91], [-6.17, 5.67, 39.09], [-1.89, 2.42, 39.07], [0.37, 8.04, 39.07], [-4.02, 11.04, 38.99], [-0.71, 1.68, 37.15], [1.47, 4.92, 37.08], [3.62, 5.54, 37.07], [1.55, 2.55, 37.05], [-4.07, 11.14, 35.23], [-1.82, 2.53, 35.19], [-6.23, 5.65, 35.07], [0.34, 8.02, 35.04], [3.76, 5.67, 33.22], [1.42, 2.42, 33.2], [-0.73, 1.8, 33.19], [1.5, 4.8, 33.12], [0.4, 7.91, 31.29], [-4.04, 11.17, 31.22], [-6.29, 5.55, 31.19], [-1.72, 2.53, 31.15], [1.47, 4.93, 29.36], [1.59, 2.5, 29.16], [3.76, 5.65, 29.18], [-0.72, 1.83, 29.11], [-6.6, 5.94, 27.94], [-2.23, 3.09, 28.06], [0.38, 8.33, 27.21], [-4.12, 11.07, 27.16]], "relaxed_positions_A": [[-4.42, 6.24, 6.87], [-4.4, 9.36, 6.81], [-2.2, 9.36, 8.94], [-2.21, 6.24, 8.95], [-4.41, 6.24, 11.19], [-4.41, 9.36, 11.19], [-2.21, 9.36, 13.39], [-2.21, 6.24, 13.39], [-4.41, 6.24, 15.6], [-4.41, 9.36, 15.6], [-2.21, 9.36, 17.8], [-2.21, 6.24, 17.8], [-4.45, 6.21, 20.06], [-4.44, 9.36, 20.01], [-2.24, 9.34, 22.12], [-2.34, 6.27, 22.29], [-4.55, 5.7, 24.84], [-2.97, 8.21, 25.66], [4.41, 6.24, 6.87], [0.01, 3.12, 6.81], [-6.61, 9.36, 8.94], [-6.62, 6.24, 8.95], [0.0, 0.0, 11.19], [0.0, 3.12, 11.19], [2.21, 3.12, 13.39], [-6.62, 6.24, 13.39], [0.0, 0.0, 15.6], [0.0, 3.12, 15.6], [2.21, 3.12, 17.8], [-6.62, 6.24, 17.8], [-8.8, 6.25, 20.03], [0.05, 3.13, 19.94], [2.19, 3.12, 22.17], [-6.65, 6.23, 22.42], [-0.03, 0.48, 24.59], [0.04, 3.35, 24.16], [-0.0, 6.24, 6.87], [-4.4, 3.12, 6.81], [-2.2, 3.12, 8.94], [2.2, 6.24, 8.95], [0.0, 6.24, 11.19], [-4.41, 3.12, 11.19], [-2.21, 3.12, 13.39], [2.21, 6.24, 13.39], [0.0, 6.24, 15.6], [-4.41, 3.12, 15.6], [-2.21, 3.12, 17.8], [2.21, 6.24, 17.8], [-0.01, 6.26, 20.09], [-0.02, 9.36, 19.93], [-2.13, 3.17, 22.08], [2.33, 6.21, 22.29], [-0.04, 6.31, 24.38], [0.03, 9.22, 23.89], [-2.95, 7.97, 49.2], [-5.18, 5.02, 49.03], [-3.32, 5.98, 48.31], [-1.18, 9.11, 48.14], [-1.89, 4.85, 47.01], [-3.87, 8.63, 47.08], [0.4, 5.58, 46.92], [-6.23, 8.0, 46.78], [-2.83, 5.68, 44.99], [-0.75, 8.66, 44.97], [-2.92, 8.06, 44.94], [-5.12, 4.81, 44.88], [-6.22, 7.92, 43.03], [-1.83, 4.92, 42.96], [0.32, 5.54, 42.96], [-3.95, 8.79, 42.93], [-5.16, 4.9, 41.12], [-0.7, 8.77, 41.08], [-2.91, 5.66, 40.96], [-2.96, 8.02, 40.92], [0.46, 5.67, 39.1], [-4.09, 8.66, 39.08], [-6.24, 8.04, 39.08], [-1.8, 4.8, 39.0], [-2.91, 7.92, 37.16], [-5.14, 4.92, 37.09], [-2.99, 5.54, 37.08], [-0.64, 8.79, 37.06], [-1.85, 4.9, 35.24], [-4.01, 8.77, 35.2], [0.4, 5.66, 35.08], [-6.27, 8.02, 35.05], [-2.85, 5.67, 33.23], [-0.78, 8.66, 33.21], [-2.93, 8.04, 33.2], [-5.11, 4.8, 33.13], [-6.23, 7.94, 31.25], [-1.83, 4.93, 31.23], [0.34, 5.52, 31.21], [-3.96, 8.79, 31.17], [-5.18, 4.79, 29.39], [-0.83, 8.57, 29.28], [-2.82, 5.37, 29.03], [-3.07, 7.84, 29.19], [-0.04, 6.18, 28.05], [-4.1, 8.8, 27.39], [-6.24, 8.09, 27.06], [-1.76, 4.97, 26.95], [-0.75, 1.73, 49.2], [1.43, 5.02, 49.03], [3.29, 5.98, 48.31], [1.02, 2.87, 48.14], [-4.1, 11.09, 47.01], [-1.66, 2.39, 47.08], [-6.21, 5.58, 46.92], [0.39, 8.0, 46.78], [3.79, 5.68, 44.99], [1.46, 2.42, 44.97], [-0.71, 1.82, 44.94], [1.5, 4.81, 44.88], [0.4, 7.92, 43.03], [-4.04, 11.17, 42.96], [-6.3, 5.54, 42.96], [-1.75, 2.55, 42.93], [1.46, 4.9, 41.12], [1.5, 2.53, 41.08], [3.71, 5.66, 40.96], [-0.75, 1.78, 40.92], [-6.16, 5.67, 39.1], [-1.88, 2.42, 39.08], [0.38, 8.04, 39.08], [-4.01, 11.04, 39.0], [-0.7, 1.68, 37.16], [1.48, 4.92, 37.09], [3.63, 5.54, 37.08], [1.56, 2.55, 37.06], [-4.06, 11.14, 35.24], [-1.81, 2.53, 35.2], [-6.22, 5.66, 35.08], [0.35, 8.02, 35.05], [3.77, 5.67, 33.23], [1.43, 2.42, 33.21], [-0.72, 1.8, 33.2], [1.51, 4.8, 33.13], [0.4, 7.91, 31.28], [-4.04, 11.16, 31.22], [-6.29, 5.54, 31.21], [-1.75, 2.54, 31.16], [1.48, 4.93, 29.36], [1.59, 2.5, 29.15], [3.76, 5.64, 29.18], [-0.71, 1.81, 29.14], [-6.62, 5.95, 27.95], [-2.22, 3.08, 28.07], [0.38, 8.33, 27.21], [-4.12, 11.06, 27.16]], "largest_force_eV_per_A": 0.019}, "notes_on_the_results": {"warnings": ["The joined cell has rearranged, moving an atom of Cl in KCl by 2.2 Å, and another search could end elsewhere."]}, "run_times": ["structure search with the learned potential PET-MAD and D3 (150 atoms): 251 s on 16 vCPUs (AMD EPYC).", "r²SCAN+rVV10 potentials and edges of a bulk crystal in our DFT code, 2 runs (2 to 12 atoms): 8 to 14 s each on 16 vCPUs (AMD EPYC).", "HSE06 band edges of a bulk crystal in our DFT code, 2 runs (2 to 12 atoms): 7 to 31 s each on 16 vCPUs (AMD EPYC).", "r²SCAN+rVV10 relaxation of a slab in our DFT code, 3 runs (54 to 150 atoms): 28 to 271 s each on 16 vCPUs (AMD EPYC, Intel Xeon).", "r²SCAN+rVV10 single point of a slab in our DFT code, 3 runs (54 to 150 atoms): 29 to 549 s each on 16 vCPUs (Intel Xeon)."]}